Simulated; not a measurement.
{"reaction": "MoOCl3 + NH3 → Mo(NH2)(OH)Cl3", "what": "Addition in the gas: the H–NH2 bond of NH3 adds across Mo=O, with NH2 going to Mo.", "about": "One reaction of two uncharged molecules in the gas. The first is a precursor for atomic layer or chemical vapour deposition, a fragment of one or the product of its earlier exchanges, and the other a co-reactant, etchant, by-product or radical that it may meet. Such reactions run where doses overlap, and are only analogues of those on a surface. The reaction was listed by rule, so the same pair may react faster in another way, and its molecules may never have been made. Each is taken as a monomer, though some, such as BH3 and many of Al's, dimerise. Formulas show which atoms are joined, and no multiple bonds.", "method": {"program": "PySCF 2.15.1, in Gaussian basis sets with density fitting. Elements beyond Kr have scalar-relativistic core potentials, and lighter ones no relativity.", "search": "The learned potential OrbMol-v2 searched each molecule's shapes, conformers and spins. It sought the path from random guesses with the bonds half made, and by drawing the free molecules together, and followed each saddle down on both sides. Isomers of one complex are taken to interconvert freely.", "structures": "The lowest few forms of each molecule and the lowest path's saddles were relaxed in ωB97X-D3(BJ), in def2-TZVP with def2-SVP on C and H. So were that path's intermediates, and the reactants' complex and the deepest one where the potential binds them by over 34 kJ/mol, in one whole spin. That functional also gave the harmonic vibrations (by finite differences), the dipoles, the Mayer bond orders and the Hirshfeld charges, whose free atoms are spherical, spin-restricted Hartree–Fock ones.", "energies": "Single points on those structures in def2-TZVPD, with no counterpoise correction. ωB97M-V is the main method, and each molecule has the spin that is lowest in it. Open shells are unrestricted, and so is a singlet saddle, pair's complex or molecule with a partly filled d shell, where ωB97X-D3(BJ) finds that lower. Those states were tested for stability only in that functional, from which the others start. The d⁰ molecules of Cr, Ru and Os were tested too, unless a doubt says otherwise, but are taken as open shells only where all four functionals prefer that by 8 kJ/mol or more, since exact exchange favours it. Other singlet molecules are restricted and untested. r²SCAN has no exact exchange, and usually puts barriers too low. Spin–orbit coupling is left out, but for the levels of free O, OH and halogen atoms, which are from separate first-order PBE0 runs in our DFT code.", "CCSD(T)": "On restricted Hartree–Fock orbitals with a frozen core, in def2-TZVPP, plus MP2's change on going to def2-QZVPP. It isn't extrapolated to a complete basis. Transition metals' outer s and p shells, and the d shells of Ga to Br and In to I, are correlated in these valence bases with no counterpoise correction, which overbinds their saddles and complexes (by up to 26 kJ/mol, or 39%, in a few tests in MP2).", "thermal_terms": "Ideal gases at 1 bar, of rigid rotors with unscaled harmonic vibrations, each in one conformer. The entropy of modes under about 100 cm⁻¹ is damped by Grimme's formula. All the methods share these terms.", "rates": "Transition-state theory from the free reactants over each saddle, with Eckart's tunnelling. That is in series with their meeting, as hard spheres 5 Å across, and with the products' parting, by detailed balance with such a meeting (or for a single product, with its falling apart at kT/h). They're forward rates, in the limit of high pressure, with any complex in a steady state. An error of 10 kJ/mol changes one eightfold at 300 °C. The shared entropies' error can be tenfold too, and isn't in the spread."}, "known_errors": ["Against measurements on small molecules, ωB97M-V missed three of our five marks. Its reaction enthalpies are off by 7 kJ/mol on average (8%) in 27 cases with no transition metal, which passed, and by 20 (24%) in 14 with one, which missed. Its 16 rates of abstraction are off threefold on average, which passed. Its 12 other rates are off twentyfold, and their changes between like cases by 106%, which missed. The worst are its only two of transition metals: Ti(NMe2)4 with NH3 is ten million times too slow, for no known reason, and Fe(CO)4 with H2, which changes spin, 20,000 times too fast. Its 20 activation energies are off by 7 kJ/mol (42%), which missed. In that order CCSD(T), which lacks that Ti case, is off by 6%, 16%, elevenfold, eightfold and 21%. Four more cases have no calculated rate. Nearly all the rates are of silanes and germanes, and none is of Mo, W, Ru, Rh or Ir, nor of an exchange between centres, a silylation, an addition to an oxo or a transfer of O.", "In 47 random cases with a rate, most of them small, a separate search from other random starts gave one over ten times higher in 1 (2%), by 300,000 times, and over ten times lower in 2.", "DFT refines only the potential's lowest saddle for a stage, unless that fails. "], "molecules": {"MoOCl3": {"spin": "doublet", "charges_e": ["Mo +0.76"], "dipole_D": 0.93, "symmetry_number": 1}, "NH3": {"spin": "singlet", "reacting_bonds": ["H–N 1.01 Å, order 1.00"], "dipole_D": 1.7, "symmetry_number": 3}, "Mo(NH2)(OH)Cl3": {"spin": "doublet", "reacting_bonds": ["Mo–N 1.88 Å, order 1.35", "H–O 0.97 Å, order 0.92"], "charges_e": ["Mo +0.76"], "dipole_D": 4.32, "symmetry_number": 1}}, "the_parted_bond_in_the_product": "H–N 3.38 Å, order 0.00", "reaction_enthalpy_at_298_K_kJ_mol": {"ωB97M-V": -2.9, "PW6B95-D3(BJ)": -2.9, "PBE0-D3(BJ)": -8.7, "r²SCAN-D4": -9.4, "CCSD(T)": 10.4, "range": "19.8 kJ/mol, of values near zero", "signs": "differ"}, "of_which_zero_point_kJ_mol": 7.5, "reaction_entropy_at_298_K_J_mol_K": -161.8, "ωB97M-V_reaction_free_energy_at_1_bar_kJ_mol": {"100 °C": 57.3, "200 °C": 72.8, "300 °C": 87.9, "400 °C": 102.7}, "paths": [{"whole_spin": "doublet", "tries": 192, "path": "The lowest found. A lower one may exist.", "stages": [{"saddle_between": "the reactants' complex and the product, by descents in DFT", "imaginary_mode_cm-1": "1469i", "enthalpy_over_the_free_reactants_at_298_K_kJ_mol": {"ωB97M-V": 98.5, "PW6B95-D3(BJ)": 97.5, "PBE0-D3(BJ)": 86.6, "r²SCAN-D4": 83.3, "CCSD(T)": 105.8, "range": "22.5 kJ/mol, 24% of their mean size", "signs": "agree"}, "of_which_zero_point_kJ_mol": -1.9, "entropy_at_298_K_J_mol_K": -167.6, "parting": ["H–N 1.54 Å, order 0.23"], "forming": ["Mo–N 2.08 Å, order 0.80", "H–O 1.12 Å, order 0.60"], "other_bonds_between_the_two": ["Mo–H 1.98 Å, order 0.12"], "charge_on_the_first_reactants_atoms_e": -0.03, "spin_on_them": 0.98, "structure_Å": "Mo 0.00 0.00 0.00; Cl -0.12 2.12 0.76; Cl -0.81 -1.73 1.18; Cl 2.09 -0.28 0.85; O 0.27 -0.24 -1.72; N -1.92 0.26 -0.76; H -0.83 -0.05 -1.80; H -2.33 1.19 -0.73; H -2.62 -0.44 -0.55"}], "lowest_complexes_found": [{"what": "the reactants' complex", "enthalpy_over_the_free_reactants_at_298_K_kJ_mol": {"ωB97M-V": -129.8, "PW6B95-D3(BJ)": -120.5, "PBE0-D3(BJ)": -126.9, "r²SCAN-D4": -122.8, "range": "9.3 kJ/mol, 7% of their mean size", "signs": "agree"}, "entropy_at_298_K_J_mol_K": -156.6, "parting": ["H–N 1.02 Å, order 0.96"], "forming": ["Mo–N 2.24 Å, order 0.47", "H–O 3.11 Å, order 0.00"], "charge_on_the_first_reactants_atoms_e": -0.28, "spin_on_them": 0.99}]}], "rates": {"°C": [100, 200, 300, 400], "log10_rate_constant_cm3_per_molecule_and_s": {"ωB97M-V": [-28.2, -25.4, -23.4, -22.0], "PW6B95-D3(BJ)": [-28.0, -25.3, -23.3, -21.9], "PBE0-D3(BJ)": [-26.5, -24.1, -22.3, -21.1], "r²SCAN-D4": [-26.1, -23.7, -22.0, -20.8], "CCSD(T)": [-29.2, -26.2, -24.1, -22.6], "range": [3.1, 2.5, 2.1, 1.8]}, "ωB97M-V_log10_chance_per_collision": [-18.9, -16.2, -14.3, -12.9], "ωB97M-V_limited_at_300_°C_by": "a saddle", "ωB97M-V_tunnelling_factor_at_the_highest_saddle": [5.8, 2.7, 1.9, 1.6]}, "doubts": ["A single product has to lose its energy in collisions, so at a reactor's low pressure the rate can be far lower, or the product may fall apart in another way.", "Some of these results are doubtful; see the notes after them."], "notes_on_the_results": {"doubts": ["At 100 °C and 1 bar a complex's free energy in ωB97M-V is 71 kJ/mol under both the free reactants' and the products'. So once collisions have cooled it the pair can be held there, and the products may come far more slowly than this rate, which counts only free reactants."]}, "run_times": ["search over shapes, conformers and spins, with the learned potential OrbMol-v2, 3 runs (4 to 9 atoms): 12 to 53 s each on 4 vCPUs (AMD EPYC).", "ωB97X-D3(BJ) relaxations and vibrations, and single points in four functionals, in PySCF (5 atoms): 859 s on 16 vCPUs (AMD EPYC).", "ωB97X-D3(BJ) relaxations and vibrations, and single points in four functionals, in PySCF (4 atoms): 16 s on 4 vCPUs (AMD EPYC).", "ωB97X-D3(BJ) relaxations and vibrations, and single points in four functionals, in PySCF (9 atoms): 1,734 s on 8 vCPUs (AMD EPYC).", "search for a reaction's path, with the learned potential OrbMol-v2, 2 runs (9 atoms): 106 to 224 s each on 16 vCPUs (AMD EPYC, Intel Xeon).", "ωB97X-D3(BJ) saddle search and vibrations, and single points in four functionals, in PySCF (9 atoms): 2,283 s on 8 vCPUs (AMD EPYC).", "ωB97X-D3(BJ) relaxation of a complex, its vibrations, and single points in four functionals, in PySCF (9 atoms): 1,069 s on 8 vCPUs (AMD EPYC).", "CCSD(T) in a triple-zeta basis, and MP2 in that and a quadruple-zeta one, in PySCF, 3 runs (5 to 9 atoms): 1,049 to 6,943 s each on 16 vCPUs (AMD EPYC).", "CCSD(T) in a triple-zeta basis, and MP2 in that and a quadruple-zeta one, in PySCF (4 atoms): 8 s on 4 vCPUs (AMD EPYC)."]}